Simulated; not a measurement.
{"series": "Thermal ALD on W(110) with NH3 and then H2", "what_changes": "the metal's precursor", "about": "These values are gathered from the members' own records, and the series may have further members that aren't given here. A pair of members is compared in the methods that have both. The methods disagree on it if two put it in opposite orders, each by more than any stated margin, and it's otherwise too close to tell if one is within that margin. Signs are counted likewise. A percentage is null where the mean size is within the margin. Agreement between methods doesn't show that they're right.", "quantities": [{"quantity": "the lowest temperature at which the film grows, limited or not, in K", "methods_and_checks": ["Our own mean-field simulations of thermal ALD on one face of the film, every 25 °C from 50 to 650 °C, with rate constants from plane-wave DFT: rev-vdW-DF2's structures and vibrations, and each functional's single points. Doses are 10 Pa of the precursor for 2 s and 100 Pa of each co-reactant for 10 s. optB88-vdW is close kin to rev-vdW-DF2, and RPBE has no dispersion, which can give a molecule a false barrier to landing. The model has only the film's own surface and buries free carbon only where a quantity says so, so it can miss the decomposition that ends a real window. It assumes that by-products never return, so that an uphill cycle can run, that a dose of Si or B limits itself, and that just one layer of a compound film can react in a cycle, and mixes freely. It also assumes that H and a co-reactant's own species don't crowd the precursor's, though in DFT's layers they do. Many windows rest on that, so a note gives rev-vdW-DF2's value with shared crowding where it differs. Each cycle has its own list of steps, whose choice can change a carbon-bearing precursor's growth hundreds of times, and decide whether there is any. A full layer can jam, since a step's products need their whole size in it, which can give a false lack of growth. Growth can be very sensitive to those sizes: making one residue 7% smaller cut one cycle's a hundredfold, and giving fragments that differ only in H their own sizes, in place of one, moved some onsets by over 200 K, in several functionals alike. Growth counts as the film's where it's near its composition, the precursor doesn't go on depositing with its residues, and no one foreign solid stays favoured, with over one atom a nm² of its foreign elements on the face, through all the doses (in unlimited growth, the precursor's) of the last cycle, or of most of the last ones where they swing. One usually is after some dose, so a real film may be impure. Growth doesn't count as self-limited where a longer dose of the precursor, or of a co-reactant with Al or Zn, was found to raise the deposit steeply, to several layers. All four functionals put every checked deposition from a halide, a carbonyl or RuO4 too far uphill, by about half of its enthalpy's mean size, so a lack of growth, or etching, may be false even where they agree. This model missed our pass mark against published processes (70% of each outcome right, and temperatures within 50 K, better than guessing their median and 75% in order). So did an earlier version, whose cases guided its changes. It ran at its own doses, on flat faces, and is fitted to no case, but wasn't built blind to any. Growth counted, self-limited or not, at any temperature that the paper tried, unless one foreign solid stayed favoured. The figures are rev-vdW-DF2's. Its new cases are too few for a pass. Of 6 processes that grew the metal, it grew it in 3, but all of those are just old cases with one more dose. In 6 that grew an oxide or a nitride, it grew no metal, but nothing else either. For 7 precursors, its temperatures of decomposition were a mean 219 K from the published ones (42% of the absolute temperature; +162 K with its sign), or 120 K (23%; +40 K) if their carbon can become graphite, against 85 K for guessing their median. Many of the published ones are only upper bounds, and one is disputed. On the old cases, which are no test of the changes, it grew the metal in 19 of the 24 that did (RPBE in 4, and rev-vdW-DF2 in 2 if every adsorbate crowds every other), and wrongly in 3 of the 11 that didn't. It was off by 78 K (16%; +58 K) in 18 lowest reported temperatures of growth, against 47 K for guessing, and by 267 K (50%; +255 K) in 8 of decomposition, or 126 K (24%; +37 K) with graphite, against 86 K. Temperatures outside 50 to 650 °C count as those ends, and without graphite 9 of the 15 precursors didn't decompose below 650 °C. Most of the processes that grew the metal burn the ligands of Ru, Rh or Ir, and none confirms the model's growth from a chloride, or of a silicide or an aluminide. The model also missed our pass mark on published processes for Co, Cu, Ni, Pt, W and four nitrides, with no silicide or aluminide among them. They were listed beforehand, but the model was then changed after runs on closely related cycles, and a few weren't calculated. In rev-vdW-DF2 it grew the metal in 13 of 15 that did (7 if every adsorbate crowds every other, and 4 in RPBE), though two of those were only a Cu precursor's own decomposition. The count stayed at 13 until more of nitrogen's steps were added, which made it 14, but that came after these results had been seen, so the gain is no test. It grew the metal in just 2 of 12 more that had been set aside as poorer tests. It grew a conducting nitride in 2 of 10 that did, and only from 450 °C. Of 28 that gave an oxide, another nitride or nothing, it wrongly grew the conductor in 11 (4 with that crowding), and nothing in 14. With O₂ or O₃ as the only co-reactant, all 12 processes of Co, Cu, Ni and W really gave oxides, but it gave the metal in 7. It was off by a mean 122 K (23% of the absolute temperature; +89 K with its sign) in 11 lowest reported temperatures of growth, most of all on the nitrides, against 79 K for guessing their median. In 11 temperatures of decomposition, many only bounds and none on Cu or Ni, it was off by 264 K (51%; +264 K), or 135 K (26%; +84 K) with graphite, against 66 K. Those figures count as 650 °C the 2 that didn't grow below that, and the 7 that didn't decompose (1 with graphite)."], "members": [{"member": "W((CH3)3CN)2(N(CH3)2)2", "note": "None up to 923 K in rev-vdW-DF2, r²SCAN+rVV10, optB88-vdW and RPBE. The precursor's carbon has no sink in the model's main runs, so any that stays shuts the face, and limits the growth by assumption. A lack of deposition by the precursor alone, or a window's upper end, is therefore no sign that it's stable. In the other limit, if its carbon can also become graphite with no barrier, which may be too easy, the precursor alone first goes on depositing at 450 °C in rev-vdW-DF2. Only bare C atoms and chains become graphite, so any other fragments can jam the face, and delay that by over 100 K. Near or below the simulated amounts of NH* and N*, DFT's layers rebuild the face or react, so their saturation is unsure, and a real face may go on reacting."}, {"member": "W(C6H6)2", "note": "None up to 923 K in rev-vdW-DF2, r²SCAN+rVV10, optB88-vdW and RPBE. The precursor's carbon has no sink in the model's main runs, so any that stays shuts the face, and limits the growth by assumption. A lack of deposition by the precursor alone, or a window's upper end, is therefore no sign that it's stable. In the other limit, if its carbon can also become graphite with no barrier, which may be too easy, the precursor alone first goes on depositing at 200 °C in rev-vdW-DF2. Only bare C atoms and chains become graphite, so any other fragments can jam the face, and delay that by over 100 K. Near or below the simulated amounts of NH* and N*, DFT's layers rebuild the face or react, so their saturation is unsure, and a real face may go on reacting."}, {"member": "W(CH3)6", "note": "None up to 923 K in rev-vdW-DF2, r²SCAN+rVV10, optB88-vdW and RPBE. The precursor's carbon has no sink in the model's main runs, so any that stays shuts the face, and limits the growth by assumption. A lack of deposition by the precursor alone, or a window's upper end, is therefore no sign that it's stable. In the other limit, if its carbon can also become graphite with no barrier, which may be too easy, the precursor alone first goes on depositing at 100 °C in rev-vdW-DF2. Only bare C atoms and chains become graphite, so any other fragments can jam the face, and delay that by over 100 K. Near or below the simulated amounts of NH* and N*, DFT's layers rebuild the face or react, so their saturation is unsure, and a real face may go on reacting."}, {"member": "W(CO)6", "note": "None up to 923 K in rev-vdW-DF2, r²SCAN+rVV10, optB88-vdW and RPBE. The precursor's carbon has no sink in the model's main runs, so any that stays shuts the face, and limits the growth by assumption. A lack of deposition by the precursor alone, or a window's upper end, is therefore no sign that it's stable. In the other limit, if its carbon can also become graphite with no barrier, which may be too easy, the precursor alone still stops up to 650 °C in rev-vdW-DF2. Other residues, or fragments that don't reach bare C, can still shut the face, so that is no sign of stability either. Near or below the simulated amounts of NH* and N*, DFT's layers rebuild the face or react, so their saturation is unsure, and a real face may go on reacting."}, {"member": "WBr5", "note": "None up to 923 K in optB88-vdW and RPBE. Its outcome depends on steps whose tops weren't found. WBr4 (which is assumed to be as volatile as WCl4) leaves as fast as its vapour pressure in the model allows at 150 °C in rev-vdW-DF2; 200 °C in optB88-vdW. That rate is an upper bound, and the pressure can be several powers of ten off, so any etching, onset or end of growth there is unsure. Growth counts as self-limited at 525 °C in rev-vdW-DF2; 575 to 600 °C in r²SCAN+rVV10, though it's unlimited at a lower temperature. Only thresholds tell the two apart, so it may still rise in step with the dose. Up to 400 °C the film is etched as WBr4 (which is assumed to be as volatile as WCl4) in only some functionals (375 to 400 °C in RPBE), so that may be their error. Near or below the simulated amounts of NH* and N*, DFT's layers rebuild the face or react, so their saturation is unsure, and a real face may go on reacting.", "rev-vdW-DF2": 673.0, "r²SCAN+rVV10": 723.0}, {"member": "WCl5", "note": "With shared crowding, 673 K. At 400 °C rev-vdW-DF2 favours solid WCl3 after WCl5, by 0.07 eV an atom. The model keeps such atoms on top, for another dose to remove, so a real film may be less pure, or that solid. Its outcome depends on steps whose tops weren't found. WCl4 leaves as fast as its vapour pressure in the model allows at 125 °C in rev-vdW-DF2; 75 °C in r²SCAN+rVV10; 150 °C in optB88-vdW. That rate is an upper bound, and the pressure can be several powers of ten off, so any etching, onset or end of growth there is unsure. Near or below the simulated amounts of NH* and N*, DFT's layers rebuild the face or react, so their saturation is unsure, and a real face may go on reacting.", "rev-vdW-DF2": 648.0, "r²SCAN+rVV10": 698.0, "optB88-vdW": 648.0, "RPBE": 623.0}, {"member": "WCl6", "note": "With shared crowding, 673 K. At 400 °C rev-vdW-DF2 favours solid WCl3 after WCl6, by 0.11 eV an atom. The model keeps such atoms on top, for another dose to remove, so a real film may be less pure, or that solid. Its outcome depends on steps whose tops weren't found. WCl5 leaves as fast as its vapour pressure in the model allows at 50 °C in optB88-vdW. That rate is an upper bound, and the pressure can be several powers of ten off, so any etching, onset or end of growth there is unsure. Near or below the simulated amounts of NH* and N*, DFT's layers rebuild the face or react, so their saturation is unsure, and a real face may go on reacting.", "rev-vdW-DF2": 648.0, "r²SCAN+rVV10": 698.0, "optB88-vdW": 648.0, "RPBE": 573.0}, {"member": "WF6", "note": "With shared crowding, 673 K. At 325 °C rev-vdW-DF2 favours solid W2N after NH3, by 0.07 eV an atom. The model keeps such atoms on top, for another dose to remove, so a real film may be less pure, or that solid. Near or below the simulated amounts of NH* and N*, DFT's layers rebuild the face or react, so their saturation is unsure, and a real face may go on reacting.", "rev-vdW-DF2": 498.0, "r²SCAN+rVV10": 548.0, "optB88-vdW": 523.0, "RPBE": 473.0}, {"member": "WH2Cp2", "note": "None up to 923 K in rev-vdW-DF2, r²SCAN+rVV10, optB88-vdW and RPBE. The cycles already deposit from 823 K in RPBE (solid WC), and only the favouring of that solid keeps this from counting. How much of it would form wasn't calculated. As the precursor lands, a ligand already lets go of much of its hold on the metal, so its binding includes that, and its first barriers aren't those of the whole molecule. Whether a search finds such a form is partly chance, and can make similar precursors' binding differ by over 2 eV. The precursor's carbon has no sink in the model's main runs, so any that stays shuts the face, and limits the growth by assumption. A lack of deposition by the precursor alone, or a window's upper end, is therefore no sign that it's stable. In the other limit, if its carbon can also become graphite with no barrier, which may be too easy, the precursor alone first goes on depositing at 150 °C in rev-vdW-DF2. Only bare C atoms and chains become graphite, so any other fragments can jam the face, and delay that by over 100 K. Near or below the simulated amounts of NH* and N*, DFT's layers rebuild the face or react, so their saturation is unsure, and a real face may go on reacting."}, {"member": "WO2Cl2", "note": "None up to 923 K in rev-vdW-DF2, r²SCAN+rVV10, optB88-vdW and RPBE. In rev-vdW-DF2 WO2Cl2's dose is over 10,000 times its vapour pressure at 50 °C, so it would probably just condense there. The model doesn't let it, so any growth there may be false. Near or below the simulated amounts of NH*, N* and O*, DFT's layers rebuild the face or react, so their saturation is unsure, and a real face may go on reacting."}, {"member": "WOCl4", "note": "None up to 923 K in r²SCAN+rVV10 and RPBE. With shared crowding, 648 K. At 375 °C rev-vdW-DF2 favours solid WCl3 after WOCl4, by 0.08 eV an atom; and W2N after NH3, by 0.04 eV an atom. The model keeps such atoms on top, for another dose to remove, so a real film may be less pure, or that solid. Its outcome depends on steps whose tops weren't found. WCl4 leaves as fast as its vapour pressure in the model allows at 75 °C in r²SCAN+rVV10. That rate is an upper bound, and the pressure can be several powers of ten off, so any etching, onset or end of growth there is unsure. Near or below the simulated amounts of NH* and N*, DFT's layers rebuild the face or react, so their saturation is unsure, and a real face may go on reacting.", "rev-vdW-DF2": 623.0, "optB88-vdW": 648.0}, {"member": "WOF4", "note": "None up to 923 K in rev-vdW-DF2, r²SCAN+rVV10, optB88-vdW and RPBE. WO2F2 leaves as fast as its vapour pressure in the model allows at 200 to 250 °C in r²SCAN+rVV10; 175 to 200 °C in optB88-vdW. That rate is an upper bound, and the pressure can be several powers of ten off, so any etching, onset or end of growth there is unsure. Up to 400 °C the film is etched as WO2F2 in only some functionals (400 °C in RPBE), so that may be their error. Near or below the simulated amounts of NH*, N* and O*, DFT's layers rebuild the face or react, so their saturation is unsure, and a real face may go on reacting."}], "agreement": {"margin": 25.0, "all methods but RPBE": {"on_each_member's_sign": {"agree": 5, "disagree": 0}, "on_each_pair's_order": {"agree": 4, "disagree": 0, "too_close_to_tell": 5}}, "all methods": {"on_each_member's_sign": {"agree": 5, "disagree": 0}, "on_each_pair's_order": {"agree": 4, "disagree": 0, "too_close_to_tell": 5}}, "r²SCAN+rVV10 against rev-vdW-DF2": {"on_each_member's_sign": {"agree": 4, "disagree": 0}, "on_each_pair's_order": {"agree": 3, "disagree": 0, "too_close_to_tell": 3}, "mean_difference": 50.0, "mean_absolute_difference_as_percent_of_the_mean_size": 8.1, "mean_absolute_difference_in_changes_between_members_as_percent_of_their_mean_size": 0.0}, "optB88-vdW against rev-vdW-DF2": {"on_each_member's_sign": {"agree": 4, "disagree": 0}, "on_each_pair's_order": {"agree": 3, "disagree": 0, "too_close_to_tell": 3}, "mean_difference": 12.5, "mean_absolute_difference_as_percent_of_the_mean_size": 2.1, "mean_absolute_difference_in_changes_between_members_as_percent_of_their_mean_size": 21.1}, "RPBE against rev-vdW-DF2": {"on_each_member's_sign": {"agree": 3, "disagree": 0}, "on_each_pair's_order": {"agree": 2, "disagree": 0, "too_close_to_tell": 1}, "mean_difference": -41.7, "mean_absolute_difference_as_percent_of_the_mean_size": 7.0, "mean_absolute_difference_in_changes_between_members_as_percent_of_their_mean_size": 33.3}}}, {"quantity": "the lowest temperature at which one dose of the precursor by itself leaves a C atom a nm² in broken ligands, in K", "methods_and_checks": ["Our own mean-field simulations of thermal ALD on one face of the film, every 25 °C from 50 to 650 °C, with rate constants from plane-wave DFT: rev-vdW-DF2's structures and vibrations, and each functional's single points. Doses are 10 Pa of the precursor for 2 s and 100 Pa of each co-reactant for 10 s. optB88-vdW is close kin to rev-vdW-DF2, and RPBE has no dispersion, which can give a molecule a false barrier to landing. The model has only the film's own surface and buries free carbon only where a quantity says so, so it can miss the decomposition that ends a real window. It assumes that by-products never return, so that an uphill cycle can run, that a dose of Si or B limits itself, and that just one layer of a compound film can react in a cycle, and mixes freely. It also assumes that H and a co-reactant's own species don't crowd the precursor's, though in DFT's layers they do. Many windows rest on that, so a note gives rev-vdW-DF2's value with shared crowding where it differs. Each cycle has its own list of steps, whose choice can change a carbon-bearing precursor's growth hundreds of times, and decide whether there is any. A full layer can jam, since a step's products need their whole size in it, which can give a false lack of growth. Growth can be very sensitive to those sizes: making one residue 7% smaller cut one cycle's a hundredfold, and giving fragments that differ only in H their own sizes, in place of one, moved some onsets by over 200 K, in several functionals alike. Growth counts as the film's where it's near its composition, the precursor doesn't go on depositing with its residues, and no one foreign solid stays favoured, with over one atom a nm² of its foreign elements on the face, through all the doses (in unlimited growth, the precursor's) of the last cycle, or of most of the last ones where they swing. One usually is after some dose, so a real film may be impure. Growth doesn't count as self-limited where a longer dose of the precursor, or of a co-reactant with Al or Zn, was found to raise the deposit steeply, to several layers. All four functionals put every checked deposition from a halide, a carbonyl or RuO4 too far uphill, by about half of its enthalpy's mean size, so a lack of growth, or etching, may be false even where they agree. This model missed our pass mark against published processes (70% of each outcome right, and temperatures within 50 K, better than guessing their median and 75% in order). So did an earlier version, whose cases guided its changes. It ran at its own doses, on flat faces, and is fitted to no case, but wasn't built blind to any. Growth counted, self-limited or not, at any temperature that the paper tried, unless one foreign solid stayed favoured. The figures are rev-vdW-DF2's. Its new cases are too few for a pass. Of 6 processes that grew the metal, it grew it in 3, but all of those are just old cases with one more dose. In 6 that grew an oxide or a nitride, it grew no metal, but nothing else either. For 7 precursors, its temperatures of decomposition were a mean 219 K from the published ones (42% of the absolute temperature; +162 K with its sign), or 120 K (23%; +40 K) if their carbon can become graphite, against 85 K for guessing their median. Many of the published ones are only upper bounds, and one is disputed. On the old cases, which are no test of the changes, it grew the metal in 19 of the 24 that did (RPBE in 4, and rev-vdW-DF2 in 2 if every adsorbate crowds every other), and wrongly in 3 of the 11 that didn't. It was off by 78 K (16%; +58 K) in 18 lowest reported temperatures of growth, against 47 K for guessing, and by 267 K (50%; +255 K) in 8 of decomposition, or 126 K (24%; +37 K) with graphite, against 86 K. Temperatures outside 50 to 650 °C count as those ends, and without graphite 9 of the 15 precursors didn't decompose below 650 °C. Most of the processes that grew the metal burn the ligands of Ru, Rh or Ir, and none confirms the model's growth from a chloride, or of a silicide or an aluminide. The model also missed our pass mark on published processes for Co, Cu, Ni, Pt, W and four nitrides, with no silicide or aluminide among them. They were listed beforehand, but the model was then changed after runs on closely related cycles, and a few weren't calculated. In rev-vdW-DF2 it grew the metal in 13 of 15 that did (7 if every adsorbate crowds every other, and 4 in RPBE), though two of those were only a Cu precursor's own decomposition. The count stayed at 13 until more of nitrogen's steps were added, which made it 14, but that came after these results had been seen, so the gain is no test. It grew the metal in just 2 of 12 more that had been set aside as poorer tests. It grew a conducting nitride in 2 of 10 that did, and only from 450 °C. Of 28 that gave an oxide, another nitride or nothing, it wrongly grew the conductor in 11 (4 with that crowding), and nothing in 14. With O₂ or O₃ as the only co-reactant, all 12 processes of Co, Cu, Ni and W really gave oxides, but it gave the metal in 7. It was off by a mean 122 K (23% of the absolute temperature; +89 K with its sign) in 11 lowest reported temperatures of growth, most of all on the nitrides, against 79 K for guessing their median. In 11 temperatures of decomposition, many only bounds and none on Cu or Ni, it was off by 264 K (51%; +264 K), or 135 K (26%; +84 K) with graphite, against 66 K. Those figures count as 650 °C the 2 that didn't grow below that, and the 7 that didn't decompose (1 with graphite)."], "members": [{"member": "W((CH3)3CN)2(N(CH3)2)2", "note": "Perhaps lower in rev-vdW-DF2, r²SCAN+rVV10, optB88-vdW and RPBE. The precursor's carbon has no sink in the model's main runs, so any that stays shuts the face, and limits the growth by assumption. A lack of deposition by the precursor alone, or a window's upper end, is therefore no sign that it's stable. In the other limit, if its carbon can also become graphite with no barrier, which may be too easy, the precursor alone first goes on depositing at 450 °C in rev-vdW-DF2. Only bare C atoms and chains become graphite, so any other fragments can jam the face, and delay that by over 100 K. Near or below the simulated amounts of NH* and N*, DFT's layers rebuild the face or react, so their saturation is unsure, and a real face may go on reacting.", "rev-vdW-DF2": 323.0, "r²SCAN+rVV10": 323.0, "optB88-vdW": 323.0, "RPBE": 323.0}, {"member": "W(C6H6)2", "note": "None up to 923 K in RPBE. Perhaps lower in rev-vdW-DF2, r²SCAN+rVV10 and optB88-vdW. The precursor's carbon has no sink in the model's main runs, so any that stays shuts the face, and limits the growth by assumption. A lack of deposition by the precursor alone, or a window's upper end, is therefore no sign that it's stable. In the other limit, if its carbon can also become graphite with no barrier, which may be too easy, the precursor alone first goes on depositing at 200 °C in rev-vdW-DF2. Only bare C atoms and chains become graphite, so any other fragments can jam the face, and delay that by over 100 K.", "rev-vdW-DF2": 323.0, "r²SCAN+rVV10": 323.0, "optB88-vdW": 323.0}, {"member": "W(CH3)6", "note": "None up to 923 K in RPBE. Perhaps lower in rev-vdW-DF2, r²SCAN+rVV10 and optB88-vdW. The precursor's carbon has no sink in the model's main runs, so any that stays shuts the face, and limits the growth by assumption. A lack of deposition by the precursor alone, or a window's upper end, is therefore no sign that it's stable. In the other limit, if its carbon can also become graphite with no barrier, which may be too easy, the precursor alone first goes on depositing at 100 °C in rev-vdW-DF2. Only bare C atoms and chains become graphite, so any other fragments can jam the face, and delay that by over 100 K.", "rev-vdW-DF2": 323.0, "r²SCAN+rVV10": 323.0, "optB88-vdW": 323.0}, {"member": "W(CO)6", "note": "None up to 923 K in RPBE. Perhaps lower in r²SCAN+rVV10 and optB88-vdW. The precursor's carbon has no sink in the model's main runs, so any that stays shuts the face, and limits the growth by assumption. A lack of deposition by the precursor alone, or a window's upper end, is therefore no sign that it's stable. In the other limit, if its carbon can also become graphite with no barrier, which may be too easy, the precursor alone still stops up to 650 °C in rev-vdW-DF2. Other residues, or fragments that don't reach bare C, can still shut the face, so that is no sign of stability either.", "rev-vdW-DF2": 548.0, "r²SCAN+rVV10": 323.0, "optB88-vdW": 323.0}, {"member": "WH2Cp2", "note": "Perhaps lower in rev-vdW-DF2, r²SCAN+rVV10, optB88-vdW and RPBE. As the precursor lands, a ligand already lets go of much of its hold on the metal, so its binding includes that, and its first barriers aren't those of the whole molecule. Whether a search finds such a form is partly chance, and can make similar precursors' binding differ by over 2 eV. The precursor's carbon has no sink in the model's main runs, so any that stays shuts the face, and limits the growth by assumption. A lack of deposition by the precursor alone, or a window's upper end, is therefore no sign that it's stable. In the other limit, if its carbon can also become graphite with no barrier, which may be too easy, the precursor alone first goes on depositing at 150 °C in rev-vdW-DF2. Only bare C atoms and chains become graphite, so any other fragments can jam the face, and delay that by over 100 K.", "rev-vdW-DF2": 323.0, "r²SCAN+rVV10": 323.0, "optB88-vdW": 323.0, "RPBE": 323.0}], "agreement": {"margin": 25.0, "all methods but RPBE": {"on_each_member's_sign": {"agree": 5, "disagree": 0}, "on_each_pair's_order": {"agree": 0, "disagree": 0, "too_close_to_tell": 10}}, "all methods": {"on_each_member's_sign": {"agree": 5, "disagree": 0}, "on_each_pair's_order": {"agree": 0, "disagree": 0, "too_close_to_tell": 10}}, "r²SCAN+rVV10 against rev-vdW-DF2": {"on_each_member's_sign": {"agree": 5, "disagree": 0}, "on_each_pair's_order": {"agree": 0, "disagree": 0, "too_close_to_tell": 10}, "mean_difference": -45.0, "mean_absolute_difference_as_percent_of_the_mean_size": 12.2, "mean_absolute_difference_in_changes_between_members_as_percent_of_their_mean_size": 100.0}, "optB88-vdW against rev-vdW-DF2": {"on_each_member's_sign": {"agree": 5, "disagree": 0}, "on_each_pair's_order": {"agree": 0, "disagree": 0, "too_close_to_tell": 10}, "mean_difference": -45.0, "mean_absolute_difference_as_percent_of_the_mean_size": 12.2, "mean_absolute_difference_in_changes_between_members_as_percent_of_their_mean_size": 100.0}, "RPBE against rev-vdW-DF2": {"on_each_member's_sign": {"agree": 2, "disagree": 0}, "on_each_pair's_order": {"agree": 0, "disagree": 0, "too_close_to_tell": 1}, "mean_difference": 0.0, "mean_absolute_difference_as_percent_of_the_mean_size": 0.0, "mean_absolute_difference_in_changes_between_members_as_percent_of_their_mean_size": null}}}, {"quantity": "the lowest temperature at which the precursor by itself goes on depositing if its carbon can also become graphite with no barrier, in K", "methods_and_checks": ["Our own mean-field simulations of thermal ALD on one face of the film, every 25 °C from 50 to 650 °C, with rate constants from plane-wave DFT: rev-vdW-DF2's structures and vibrations, and each functional's single points. Doses are 10 Pa of the precursor for 2 s and 100 Pa of each co-reactant for 10 s. optB88-vdW is close kin to rev-vdW-DF2, and RPBE has no dispersion, which can give a molecule a false barrier to landing. The model has only the film's own surface and buries free carbon only where a quantity says so, so it can miss the decomposition that ends a real window. It assumes that by-products never return, so that an uphill cycle can run, that a dose of Si or B limits itself, and that just one layer of a compound film can react in a cycle, and mixes freely. It also assumes that H and a co-reactant's own species don't crowd the precursor's, though in DFT's layers they do. Many windows rest on that, so a note gives rev-vdW-DF2's value with shared crowding where it differs. Each cycle has its own list of steps, whose choice can change a carbon-bearing precursor's growth hundreds of times, and decide whether there is any. A full layer can jam, since a step's products need their whole size in it, which can give a false lack of growth. Growth can be very sensitive to those sizes: making one residue 7% smaller cut one cycle's a hundredfold, and giving fragments that differ only in H their own sizes, in place of one, moved some onsets by over 200 K, in several functionals alike. Growth counts as the film's where it's near its composition, the precursor doesn't go on depositing with its residues, and no one foreign solid stays favoured, with over one atom a nm² of its foreign elements on the face, through all the doses (in unlimited growth, the precursor's) of the last cycle, or of most of the last ones where they swing. One usually is after some dose, so a real film may be impure. Growth doesn't count as self-limited where a longer dose of the precursor, or of a co-reactant with Al or Zn, was found to raise the deposit steeply, to several layers. All four functionals put every checked deposition from a halide, a carbonyl or RuO4 too far uphill, by about half of its enthalpy's mean size, so a lack of growth, or etching, may be false even where they agree. This model missed our pass mark against published processes (70% of each outcome right, and temperatures within 50 K, better than guessing their median and 75% in order). So did an earlier version, whose cases guided its changes. It ran at its own doses, on flat faces, and is fitted to no case, but wasn't built blind to any. Growth counted, self-limited or not, at any temperature that the paper tried, unless one foreign solid stayed favoured. The figures are rev-vdW-DF2's. Its new cases are too few for a pass. Of 6 processes that grew the metal, it grew it in 3, but all of those are just old cases with one more dose. In 6 that grew an oxide or a nitride, it grew no metal, but nothing else either. For 7 precursors, its temperatures of decomposition were a mean 219 K from the published ones (42% of the absolute temperature; +162 K with its sign), or 120 K (23%; +40 K) if their carbon can become graphite, against 85 K for guessing their median. Many of the published ones are only upper bounds, and one is disputed. On the old cases, which are no test of the changes, it grew the metal in 19 of the 24 that did (RPBE in 4, and rev-vdW-DF2 in 2 if every adsorbate crowds every other), and wrongly in 3 of the 11 that didn't. It was off by 78 K (16%; +58 K) in 18 lowest reported temperatures of growth, against 47 K for guessing, and by 267 K (50%; +255 K) in 8 of decomposition, or 126 K (24%; +37 K) with graphite, against 86 K. Temperatures outside 50 to 650 °C count as those ends, and without graphite 9 of the 15 precursors didn't decompose below 650 °C. Most of the processes that grew the metal burn the ligands of Ru, Rh or Ir, and none confirms the model's growth from a chloride, or of a silicide or an aluminide. The model also missed our pass mark on published processes for Co, Cu, Ni, Pt, W and four nitrides, with no silicide or aluminide among them. They were listed beforehand, but the model was then changed after runs on closely related cycles, and a few weren't calculated. In rev-vdW-DF2 it grew the metal in 13 of 15 that did (7 if every adsorbate crowds every other, and 4 in RPBE), though two of those were only a Cu precursor's own decomposition. The count stayed at 13 until more of nitrogen's steps were added, which made it 14, but that came after these results had been seen, so the gain is no test. It grew the metal in just 2 of 12 more that had been set aside as poorer tests. It grew a conducting nitride in 2 of 10 that did, and only from 450 °C. Of 28 that gave an oxide, another nitride or nothing, it wrongly grew the conductor in 11 (4 with that crowding), and nothing in 14. With O₂ or O₃ as the only co-reactant, all 12 processes of Co, Cu, Ni and W really gave oxides, but it gave the metal in 7. It was off by a mean 122 K (23% of the absolute temperature; +89 K with its sign) in 11 lowest reported temperatures of growth, most of all on the nitrides, against 79 K for guessing their median. In 11 temperatures of decomposition, many only bounds and none on Cu or Ni, it was off by 264 K (51%; +264 K), or 135 K (26%; +84 K) with graphite, against 66 K. Those figures count as 650 °C the 2 that didn't grow below that, and the 7 that didn't decompose (1 with graphite)."], "members": [{"member": "W((CH3)3CN)2(N(CH3)2)2", "note": "No temperature can be given in RPBE. The precursor's carbon has no sink in the model's main runs, so any that stays shuts the face, and limits the growth by assumption. A lack of deposition by the precursor alone, or a window's upper end, is therefore no sign that it's stable. In the other limit, if its carbon can also become graphite with no barrier, which may be too easy, the precursor alone first goes on depositing at 450 °C in rev-vdW-DF2. Only bare C atoms and chains become graphite, so any other fragments can jam the face, and delay that by over 100 K. Near or below the simulated amounts of NH* and N*, DFT's layers rebuild the face or react, so their saturation is unsure, and a real face may go on reacting.", "rev-vdW-DF2": 723.0, "r²SCAN+rVV10": 798.0, "optB88-vdW": 723.0}, {"member": "W(C6H6)2", "note": "No temperature can be given in RPBE. The precursor's carbon has no sink in the model's main runs, so any that stays shuts the face, and limits the growth by assumption. A lack of deposition by the precursor alone, or a window's upper end, is therefore no sign that it's stable. In the other limit, if its carbon can also become graphite with no barrier, which may be too easy, the precursor alone first goes on depositing at 200 °C in rev-vdW-DF2. Only bare C atoms and chains become graphite, so any other fragments can jam the face, and delay that by over 100 K.", "rev-vdW-DF2": 473.0, "r²SCAN+rVV10": 498.0, "optB88-vdW": 423.0}, {"member": "W(CH3)6", "note": "No temperature can be given in RPBE. With shared crowding, 423 K. The precursor's carbon has no sink in the model's main runs, so any that stays shuts the face, and limits the growth by assumption. A lack of deposition by the precursor alone, or a window's upper end, is therefore no sign that it's stable. In the other limit, if its carbon can also become graphite with no barrier, which may be too easy, the precursor alone first goes on depositing at 100 °C in rev-vdW-DF2. Only bare C atoms and chains become graphite, so any other fragments can jam the face, and delay that by over 100 K.", "rev-vdW-DF2": 373.0, "r²SCAN+rVV10": 398.0, "optB88-vdW": 373.0}, {"member": "W(CO)6", "note": "No temperature can be given in rev-vdW-DF2, r²SCAN+rVV10, optB88-vdW and RPBE. The precursor's carbon has no sink in the model's main runs, so any that stays shuts the face, and limits the growth by assumption. A lack of deposition by the precursor alone, or a window's upper end, is therefore no sign that it's stable. In the other limit, if its carbon can also become graphite with no barrier, which may be too easy, the precursor alone still stops up to 650 °C in rev-vdW-DF2. Other residues, or fragments that don't reach bare C, can still shut the face, so that is no sign of stability either."}, {"member": "WH2Cp2", "note": "With shared crowding, 448 K. As the precursor lands, a ligand already lets go of much of its hold on the metal, so its binding includes that, and its first barriers aren't those of the whole molecule. Whether a search finds such a form is partly chance, and can make similar precursors' binding differ by over 2 eV. The precursor's carbon has no sink in the model's main runs, so any that stays shuts the face, and limits the growth by assumption. A lack of deposition by the precursor alone, or a window's upper end, is therefore no sign that it's stable. In the other limit, if its carbon can also become graphite with no barrier, which may be too easy, the precursor alone first goes on depositing at 150 °C in rev-vdW-DF2. Only bare C atoms and chains become graphite, so any other fragments can jam the face, and delay that by over 100 K.", "rev-vdW-DF2": 423.0, "r²SCAN+rVV10": 448.0, "optB88-vdW": 423.0, "RPBE": 373.0}], "agreement": {"margin": 25.0, "all methods but RPBE": {"on_each_member's_sign": {"agree": 4, "disagree": 0}, "on_each_pair's_order": {"agree": 5, "disagree": 0, "too_close_to_tell": 1}}, "all methods": {"on_each_member's_sign": {"agree": 4, "disagree": 0}, "on_each_pair's_order": {"agree": 5, "disagree": 0, "too_close_to_tell": 1}}, "r²SCAN+rVV10 against rev-vdW-DF2": {"on_each_member's_sign": {"agree": 4, "disagree": 0}, "on_each_pair's_order": {"agree": 6, "disagree": 0}, "mean_difference": 37.5, "mean_absolute_difference_as_percent_of_the_mean_size": 7.5, "mean_absolute_difference_in_changes_between_members_as_percent_of_their_mean_size": 13.6}, "optB88-vdW against rev-vdW-DF2": {"on_each_member's_sign": {"agree": 4, "disagree": 0}, "on_each_pair's_order": {"agree": 5, "disagree": 0, "too_close_to_tell": 1}, "mean_difference": -12.5, "mean_absolute_difference_as_percent_of_the_mean_size": 2.5, "mean_absolute_difference_in_changes_between_members_as_percent_of_their_mean_size": 13.6}}}, {"quantity": "the width of the film's window of self-limited growth up to 400 °C, in K (25 for each temperature in it)", "methods_and_checks": ["Our own mean-field simulations of thermal ALD on one face of the film, every 25 °C from 50 to 650 °C, with rate constants from plane-wave DFT: rev-vdW-DF2's structures and vibrations, and each functional's single points. Doses are 10 Pa of the precursor for 2 s and 100 Pa of each co-reactant for 10 s. optB88-vdW is close kin to rev-vdW-DF2, and RPBE has no dispersion, which can give a molecule a false barrier to landing. The model has only the film's own surface and buries free carbon only where a quantity says so, so it can miss the decomposition that ends a real window. It assumes that by-products never return, so that an uphill cycle can run, that a dose of Si or B limits itself, and that just one layer of a compound film can react in a cycle, and mixes freely. It also assumes that H and a co-reactant's own species don't crowd the precursor's, though in DFT's layers they do. Many windows rest on that, so a note gives rev-vdW-DF2's value with shared crowding where it differs. Each cycle has its own list of steps, whose choice can change a carbon-bearing precursor's growth hundreds of times, and decide whether there is any. A full layer can jam, since a step's products need their whole size in it, which can give a false lack of growth. Growth can be very sensitive to those sizes: making one residue 7% smaller cut one cycle's a hundredfold, and giving fragments that differ only in H their own sizes, in place of one, moved some onsets by over 200 K, in several functionals alike. Growth counts as the film's where it's near its composition, the precursor doesn't go on depositing with its residues, and no one foreign solid stays favoured, with over one atom a nm² of its foreign elements on the face, through all the doses (in unlimited growth, the precursor's) of the last cycle, or of most of the last ones where they swing. One usually is after some dose, so a real film may be impure. Growth doesn't count as self-limited where a longer dose of the precursor, or of a co-reactant with Al or Zn, was found to raise the deposit steeply, to several layers. All four functionals put every checked deposition from a halide, a carbonyl or RuO4 too far uphill, by about half of its enthalpy's mean size, so a lack of growth, or etching, may be false even where they agree. This model missed our pass mark against published processes (70% of each outcome right, and temperatures within 50 K, better than guessing their median and 75% in order). So did an earlier version, whose cases guided its changes. It ran at its own doses, on flat faces, and is fitted to no case, but wasn't built blind to any. Growth counted, self-limited or not, at any temperature that the paper tried, unless one foreign solid stayed favoured. The figures are rev-vdW-DF2's. Its new cases are too few for a pass. Of 6 processes that grew the metal, it grew it in 3, but all of those are just old cases with one more dose. In 6 that grew an oxide or a nitride, it grew no metal, but nothing else either. For 7 precursors, its temperatures of decomposition were a mean 219 K from the published ones (42% of the absolute temperature; +162 K with its sign), or 120 K (23%; +40 K) if their carbon can become graphite, against 85 K for guessing their median. Many of the published ones are only upper bounds, and one is disputed. On the old cases, which are no test of the changes, it grew the metal in 19 of the 24 that did (RPBE in 4, and rev-vdW-DF2 in 2 if every adsorbate crowds every other), and wrongly in 3 of the 11 that didn't. It was off by 78 K (16%; +58 K) in 18 lowest reported temperatures of growth, against 47 K for guessing, and by 267 K (50%; +255 K) in 8 of decomposition, or 126 K (24%; +37 K) with graphite, against 86 K. Temperatures outside 50 to 650 °C count as those ends, and without graphite 9 of the 15 precursors didn't decompose below 650 °C. Most of the processes that grew the metal burn the ligands of Ru, Rh or Ir, and none confirms the model's growth from a chloride, or of a silicide or an aluminide. The model also missed our pass mark on published processes for Co, Cu, Ni, Pt, W and four nitrides, with no silicide or aluminide among them. They were listed beforehand, but the model was then changed after runs on closely related cycles, and a few weren't calculated. In rev-vdW-DF2 it grew the metal in 13 of 15 that did (7 if every adsorbate crowds every other, and 4 in RPBE), though two of those were only a Cu precursor's own decomposition. The count stayed at 13 until more of nitrogen's steps were added, which made it 14, but that came after these results had been seen, so the gain is no test. It grew the metal in just 2 of 12 more that had been set aside as poorer tests. It grew a conducting nitride in 2 of 10 that did, and only from 450 °C. Of 28 that gave an oxide, another nitride or nothing, it wrongly grew the conductor in 11 (4 with that crowding), and nothing in 14. With O₂ or O₃ as the only co-reactant, all 12 processes of Co, Cu, Ni and W really gave oxides, but it gave the metal in 7. It was off by a mean 122 K (23% of the absolute temperature; +89 K with its sign) in 11 lowest reported temperatures of growth, most of all on the nitrides, against 79 K for guessing their median. In 11 temperatures of decomposition, many only bounds and none on Cu or Ni, it was off by 264 K (51%; +264 K), or 135 K (26%; +84 K) with graphite, against 66 K. Those figures count as 650 °C the 2 that didn't grow below that, and the 7 that didn't decompose (1 with graphite)."], "members": [{"member": "W((CH3)3CN)2(N(CH3)2)2", "note": "The precursor's carbon has no sink in the model's main runs, so any that stays shuts the face, and limits the growth by assumption. A lack of deposition by the precursor alone, or a window's upper end, is therefore no sign that it's stable. In the other limit, if its carbon can also become graphite with no barrier, which may be too easy, the precursor alone first goes on depositing at 450 °C in rev-vdW-DF2. Only bare C atoms and chains become graphite, so any other fragments can jam the face, and delay that by over 100 K. Near or below the simulated amounts of NH* and N*, DFT's layers rebuild the face or react, so their saturation is unsure, and a real face may go on reacting.", "rev-vdW-DF2": 0.0, "r²SCAN+rVV10": 0.0, "optB88-vdW": 0.0, "RPBE": 0.0}, {"member": "W(C6H6)2", "note": "The precursor's carbon has no sink in the model's main runs, so any that stays shuts the face, and limits the growth by assumption. A lack of deposition by the precursor alone, or a window's upper end, is therefore no sign that it's stable. In the other limit, if its carbon can also become graphite with no barrier, which may be too easy, the precursor alone first goes on depositing at 200 °C in rev-vdW-DF2. Only bare C atoms and chains become graphite, so any other fragments can jam the face, and delay that by over 100 K. Near or below the simulated amounts of NH* and N*, DFT's layers rebuild the face or react, so their saturation is unsure, and a real face may go on reacting.", "rev-vdW-DF2": 0.0, "r²SCAN+rVV10": 0.0, "optB88-vdW": 0.0, "RPBE": 0.0}, {"member": "W(CH3)6", "note": "The precursor's carbon has no sink in the model's main runs, so any that stays shuts the face, and limits the growth by assumption. A lack of deposition by the precursor alone, or a window's upper end, is therefore no sign that it's stable. In the other limit, if its carbon can also become graphite with no barrier, which may be too easy, the precursor alone first goes on depositing at 100 °C in rev-vdW-DF2. Only bare C atoms and chains become graphite, so any other fragments can jam the face, and delay that by over 100 K. Near or below the simulated amounts of NH* and N*, DFT's layers rebuild the face or react, so their saturation is unsure, and a real face may go on reacting.", "rev-vdW-DF2": 0.0, "r²SCAN+rVV10": 0.0, "optB88-vdW": 0.0, "RPBE": 0.0}, {"member": "W(CO)6", "note": "The precursor's carbon has no sink in the model's main runs, so any that stays shuts the face, and limits the growth by assumption. A lack of deposition by the precursor alone, or a window's upper end, is therefore no sign that it's stable. In the other limit, if its carbon can also become graphite with no barrier, which may be too easy, the precursor alone still stops up to 650 °C in rev-vdW-DF2. Other residues, or fragments that don't reach bare C, can still shut the face, so that is no sign of stability either. Near or below the simulated amounts of NH* and N*, DFT's layers rebuild the face or react, so their saturation is unsure, and a real face may go on reacting.", "rev-vdW-DF2": 0.0, "r²SCAN+rVV10": 0.0, "optB88-vdW": 0.0, "RPBE": 0.0}, {"member": "WBr5", "note": "Its outcome depends on steps whose tops weren't found. WBr4 (which is assumed to be as volatile as WCl4) leaves as fast as its vapour pressure in the model allows at 150 °C in rev-vdW-DF2; 200 °C in optB88-vdW. That rate is an upper bound, and the pressure can be several powers of ten off, so any etching, onset or end of growth there is unsure. Growth counts as self-limited at 525 °C in rev-vdW-DF2; 575 to 600 °C in r²SCAN+rVV10, though it's unlimited at a lower temperature. Only thresholds tell the two apart, so it may still rise in step with the dose. Up to 400 °C the film is etched as WBr4 (which is assumed to be as volatile as WCl4) in only some functionals (375 to 400 °C in RPBE), so that may be their error. Near or below the simulated amounts of NH* and N*, DFT's layers rebuild the face or react, so their saturation is unsure, and a real face may go on reacting.", "rev-vdW-DF2": 25.0, "r²SCAN+rVV10": 0.0, "optB88-vdW": 0.0, "RPBE": 0.0}, {"member": "WCl5", "note": "With shared crowding, 25 K. At 400 °C rev-vdW-DF2 favours solid WCl3 after WCl5, by 0.07 eV an atom. The model keeps such atoms on top, for another dose to remove, so a real film may be less pure, or that solid. Its outcome depends on steps whose tops weren't found. WCl4 leaves as fast as its vapour pressure in the model allows at 125 °C in rev-vdW-DF2; 75 °C in r²SCAN+rVV10; 150 °C in optB88-vdW. That rate is an upper bound, and the pressure can be several powers of ten off, so any etching, onset or end of growth there is unsure. Near or below the simulated amounts of NH* and N*, DFT's layers rebuild the face or react, so their saturation is unsure, and a real face may go on reacting.", "rev-vdW-DF2": 50.0, "r²SCAN+rVV10": 0.0, "optB88-vdW": 50.0, "RPBE": 50.0}, {"member": "WCl6", "note": "With shared crowding, 25 K. At 400 °C rev-vdW-DF2 favours solid WCl3 after WCl6, by 0.11 eV an atom. The model keeps such atoms on top, for another dose to remove, so a real film may be less pure, or that solid. Its outcome depends on steps whose tops weren't found. WCl5 leaves as fast as its vapour pressure in the model allows at 50 °C in optB88-vdW. That rate is an upper bound, and the pressure can be several powers of ten off, so any etching, onset or end of growth there is unsure. Near or below the simulated amounts of NH* and N*, DFT's layers rebuild the face or react, so their saturation is unsure, and a real face may go on reacting.", "rev-vdW-DF2": 50.0, "r²SCAN+rVV10": 0.0, "optB88-vdW": 50.0, "RPBE": 100.0}, {"member": "WF6", "note": "With shared crowding, 25 K. At 325 °C rev-vdW-DF2 favours solid W2N after NH3, by 0.07 eV an atom. The model keeps such atoms on top, for another dose to remove, so a real film may be less pure, or that solid. Near or below the simulated amounts of NH* and N*, DFT's layers rebuild the face or react, so their saturation is unsure, and a real face may go on reacting.", "rev-vdW-DF2": 200.0, "r²SCAN+rVV10": 150.0, "optB88-vdW": 175.0, "RPBE": 225.0}, {"member": "WH2Cp2", "note": "As the precursor lands, a ligand already lets go of much of its hold on the metal, so its binding includes that, and its first barriers aren't those of the whole molecule. Whether a search finds such a form is partly chance, and can make similar precursors' binding differ by over 2 eV. The precursor's carbon has no sink in the model's main runs, so any that stays shuts the face, and limits the growth by assumption. A lack of deposition by the precursor alone, or a window's upper end, is therefore no sign that it's stable. In the other limit, if its carbon can also become graphite with no barrier, which may be too easy, the precursor alone first goes on depositing at 150 °C in rev-vdW-DF2. Only bare C atoms and chains become graphite, so any other fragments can jam the face, and delay that by over 100 K. Near or below the simulated amounts of NH* and N*, DFT's layers rebuild the face or react, so their saturation is unsure, and a real face may go on reacting.", "rev-vdW-DF2": 0.0, "r²SCAN+rVV10": 0.0, "optB88-vdW": 0.0, "RPBE": 0.0}, {"member": "WO2Cl2", "note": "In rev-vdW-DF2 WO2Cl2's dose is over 10,000 times its vapour pressure at 50 °C, so it would probably just condense there. The model doesn't let it, so any growth there may be false. Near or below the simulated amounts of NH*, N* and O*, DFT's layers rebuild the face or react, so their saturation is unsure, and a real face may go on reacting.", "rev-vdW-DF2": 0.0, "r²SCAN+rVV10": 0.0, "optB88-vdW": 0.0, "RPBE": 0.0}, {"member": "WOCl4", "note": "With shared crowding, 50 K. At 375 °C rev-vdW-DF2 favours solid WCl3 after WOCl4, by 0.08 eV an atom; and W2N after NH3, by 0.04 eV an atom. The model keeps such atoms on top, for another dose to remove, so a real film may be less pure, or that solid. Its outcome depends on steps whose tops weren't found. WCl4 leaves as fast as its vapour pressure in the model allows at 75 °C in r²SCAN+rVV10. That rate is an upper bound, and the pressure can be several powers of ten off, so any etching, onset or end of growth there is unsure. Near or below the simulated amounts of NH* and N*, DFT's layers rebuild the face or react, so their saturation is unsure, and a real face may go on reacting.", "rev-vdW-DF2": 75.0, "r²SCAN+rVV10": 0.0, "optB88-vdW": 50.0, "RPBE": 0.0}, {"member": "WOF4", "note": "WO2F2 leaves as fast as its vapour pressure in the model allows at 200 to 250 °C in r²SCAN+rVV10; 175 to 200 °C in optB88-vdW. That rate is an upper bound, and the pressure can be several powers of ten off, so any etching, onset or end of growth there is unsure. Up to 400 °C the film is etched as WO2F2 in only some functionals (400 °C in RPBE), so that may be their error. Near or below the simulated amounts of NH*, N* and O*, DFT's layers rebuild the face or react, so their saturation is unsure, and a real face may go on reacting.", "rev-vdW-DF2": 0.0, "r²SCAN+rVV10": 0.0, "optB88-vdW": 0.0, "RPBE": 0.0}], "agreement": {"margin": 25.0, "all methods but RPBE": {"on_each_member's_sign": {"agree": 1, "disagree": 0, "too_close_to_tell": 11}, "on_each_pair's_order": {"agree": 11, "disagree": 0, "too_close_to_tell": 55}}, "all methods": {"on_each_member's_sign": {"agree": 1, "disagree": 0, "too_close_to_tell": 11}, "on_each_pair's_order": {"agree": 11, "disagree": 0, "too_close_to_tell": 55}}, "r²SCAN+rVV10 against rev-vdW-DF2": {"on_each_member's_sign": {"agree": 1, "disagree": 0, "too_close_to_tell": 11}, "on_each_pair's_order": {"agree": 11, "disagree": 0, "too_close_to_tell": 55}, "mean_difference": -20.8, "mean_absolute_difference_as_percent_of_the_mean_size": 62.5, "mean_absolute_difference_in_changes_between_members_as_percent_of_their_mean_size": 54.9}, "optB88-vdW against rev-vdW-DF2": {"on_each_member's_sign": {"agree": 4, "disagree": 0, "too_close_to_tell": 8}, "on_each_pair's_order": {"agree": 33, "disagree": 0, "too_close_to_tell": 33}, "mean_difference": -6.25, "mean_absolute_difference_as_percent_of_the_mean_size": 18.8, "mean_absolute_difference_in_changes_between_members_as_percent_of_their_mean_size": 19.0}, "RPBE against rev-vdW-DF2": {"on_each_member's_sign": {"agree": 3, "disagree": 0, "too_close_to_tell": 9}, "on_each_pair's_order": {"agree": 25, "disagree": 0, "too_close_to_tell": 41}, "mean_difference": -2.08, "mean_absolute_difference_as_percent_of_the_mean_size": 43.8, "mean_absolute_difference_in_changes_between_members_as_percent_of_their_mean_size": 51.4}}}]}